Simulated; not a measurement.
{"film": "amorphous In–Ga oxide (In:Ga = 1:2)", "defect": "one added O", "series": "Added O atoms in amorphous In–Ga oxide (In:Ga = 1:2), from site to site", "method": "Plane-wave PAW DFT in our DFT code, at the one k-point (¼, ¼, ¼) and at the film's own fixed lattice. r²SCAN found the structures, with the middle of a smooth cutoff at 330 eV in the searches and then at 540 eV. HSE06, DD-PBE0 and HISS are single points at those structures, at 510 eV. DD-PBE0 has 1/ε∞ = 0.284 of exact exchange, by the film's calculated ε∞, and HISS is a double range-separated hybrid. An even number of electrons was relaxed without spin, and then tested for a lower magnetic state in r²SCAN, but in the hybrids only at a peroxide's saddles with a narrow gap. \"HSE06, relaxed\" is no single point, but has each structure converged again in HSE06. At each charge DFT relaxed starting structures about the site. Where a first round of those gave a form of the wanted sort, with an even number of electrons, a learned potential proposed more. The lowest form of that sort was taken, which needn't be the lowest in the cell. Where hops were searched, it then settled, step by step, into any lower minimum that it reaches with its charge kept, either over less than 0.2 eV or, if that minimum is no hop away, by a way no higher than its lowest hop. The film wasn't annealed about it. At −2 the added O is an oxide ion like the rest, and is taken to be the one that is left over when all O are matched to the perfect film's sites by the least movement. At 0 two O are bonded, as a peroxide. The first starts lay within about 3.5 Å of the chosen O, and were followed wherever they relaxed to. The charge −1, which has one hole within 4.2 Å of the added O, was searched from their forms. A single hole counts as trapped if two atoms have at least 0.45 of its spin in r²SCAN, by Hirshfeld's moments. r²SCAN tends to spread a hole, and to distort the film too little about it. It may find none where a hybrid would, and the hybrids' single points may bind one too weakly. That, or a missed form, would make the correlation energy U too low. So a hole was also relaxed in HSE06 directly, with the metals pushed back from one O near the defect, and the spin set there. It began from r²SCAN's lowest minimum, or from the form with no hole, and r²SCAN's starts may include its result. In \"HSE06, relaxed\", levels and comparisons between sites take the lower of the two forms, unless that hole went over 4.2 Å away. Where it's over 0.1 eV the lower, those comparisons leave out the other methods' values that involve this charge, as a film's means always do. They leave out those values in every method where HSE06's hole didn't stay at the defect, and r²SCAN's lies over 0.2 eV above one that spread or went elsewhere. A hop moves the defect by over 1.5 Å, or changes which anions are bonded to each other. It keeps its charge all the way, and in r²SCAN has a barrier back of at least 0.15 eV. Ways on which the charge leaves for a band weren't aimed at, and don't count. An oxide ion often moves by pushing on the next, so any O within 3 Å of it may make that move. But where the spare's own place moves no more than 1.5 Å, it's called a rearrangement, and isn't ranked among the ion's hops. A peroxide's paths were searched without spin, so a lower one on which its two holes part would be missed. A hop's barrier is r²SCAN's highest saddle over the start, with no zero-point energy or correction for images. Where it has several, those within 0.1 eV of that one were tested too, and some lower ones, as where its prefactor is large. So was every saddle at which a peroxide's bond is over 1.6 Å long, or shared with a third O, as the hybrids raise those. Its rate adds the waiting time over any of them that lengthens the wait by a quarter or more in some method. An untested one may still be the slowest. A rate is along that one way, and counts no time in any minimum but the start. A hop's end may fall further. A single hop may be undone, so these aren't the activation energies of diffusion. Climbing-image nudged elastic bands (NEBs) ran towards the likeliest neighbouring minima. A saddle was sought at each hump, and any that converged was relaxed down both sides, until saddles, or NEBs with no hump, joined the two ends, or a few rounds had run. The lowest hops found are given, with each sort of end in turn. Rates are from harmonic transition-state theory with quantum modes and no thermal expansion, times Skodje and Truhlar's tunnelling factor for a parabolic barrier. A prefactor is one saddle's rate divided by exp(−barrier/kT), so it includes the zero-point energy, which the barrier leaves out. Every method's rate has r²SCAN's prefactor, in which any other mode within 15 cm⁻¹ of zero counts as 15. The modes are the whole cell's, at the lower cutoff. Structures and charges are r²SCAN's. A way that was still unjoined after a few rounds of NEBs was dropped, unless those put it under every joined hop, in which case more were run. In, Ga and Zn count as bonded to O, F or N within 2.65, 2.35 and 2.5 Å, and to Cl within 0.35 more. Two anions are bonded within 2.1 Å, or 2.3 with Cl. A metal's count of O leaves out an added O₂. Its bond to O is broken or made if it passes that length by 0.15 Å on both sides.", "film's_making": "The film is modelled by 8 cubic, periodic and stoichiometric cells of 180 atoms, with no surface and no hydrogen of their own. A learned potential cooled each from a melt, at 10 K/ps from 1,900 to 700 K, at no pressure. r²SCAN relaxed the cells to zero pressure, though a cube keeps a shear stress of about 1 GPa, and aged them: it put a vacancy (neutral, and +2) or a proton at each O, or a hydride beside each metal atom, relaxed, undid that and relaxed again, and kept any form that was over 0.04 eV lower with no O–O or metal–metal bond. A wider search can still find lower ones. A sputtered or ALD film isn't made so, and its structure may differ.", "known_errors": "At 14 sites of seven such defects in two compositions, r²SCAN's search was repeated with about twice the starts and paths. Two, of F and Cl in an O's place, found lower starts and hadn't ended. Of the others' 14 lowest barriers, eight stayed within 0.05 eV, and six fell, by 3 to 23%, so a lower hop is often missed. Converged again in cells four times as large, in r²SCAN at the lower cutoff, 13 barriers moved by 0.06 eV (root mean square; 4% of their mean), and one of them by about 20%. Another, which moves 26 atoms, didn't converge there. At the same structures, 94 r²SCAN barriers, none of them O₂'s, differed in VASP by 0.05 eV (root mean square; 4% of their mean), and the oxide ion's by 9%. Against the RPA at the same structures, 131 barriers of F, Cl, N₂ and the oxide ion differed by 8% in r²SCAN, 4% in HSE06, 5% in DD-PBE0 and 14% in HISS (root mean squares, over their mean of 1.3 eV). But 31 of a peroxide were on average 5% under the RPA's in r²SCAN, and 28% over it in HSE06, 33% in DD-PBE0 and 55% in HISS. These defects' prefactors weren't tested, and nor was the harmonic approximation.", "lab_check": "We know of no measured barrier or rate that is surely this defect's, so these values are unchecked.", "cell": {"atoms": "In24 Ga48 O108", "side_Å": 13.02, "film's_density_g/cm³": 5.82}, "site": "cell 1, site 165, an O that was chosen at random, apart from its cell's others", "charges": [{"charge": "−2", "start": {"it_is": "an oxide ion", "its_anions": [{"atom": "O", "its_metals_(and_how_many_O_each_has)": "Ga at 1.85 Å (5 O), Ga at 1.90 Å (5 O), In at 2.36 Å (6 O)", "Bader_charge_e": -1.32}]}, "other_charges'_lowest_forms,_with_electrons_at_the_conduction_edge": {"0": {"away_Å": 4.9, "over_this_start,_with_that_move_but_no_barrier_eV": {"r²SCAN": 2.06, "HSE06": 2.36, "DD-PBE0": 3.24, "HISS": 3.23, "HSE06, relaxed": 2.42}}, "−1": {"away_Å": 0.4, "over_this_start,_with_that_move_but_no_barrier_eV": {"r²SCAN": 1.38, "HSE06": 1.7, "DD-PBE0": 2.14, "HISS": 2.14, "HSE06, relaxed": 1.7}}}, "search": "22 relaxations at neighbouring places, 19 NEBs and 12 saddles, some of which may be the same", "hops": [{"hop": "the spare oxide ion moves on", "the_spare's_place_moves,_whichever_O_takes_it,_by_Å": 4.19, "saddles_on_the_way": 3, "film's_change": {"furthest_move": "O by 2.28 Å", "move_over_0.5_Å": "3 O and 1 Ga", "bonds_broken": "3 Ga–O", "bonds_made": "1 In–O and 3 Ga–O"}, "saddle": {"its_unstable_mode_moves_most": "O", "moving_O's_metals": "In at 2.10 Å (5 O), In at 2.11 Å (6 O)", "atoms_within_3.5_Å_of_the_moving_O_xyz": "O 0.00 0.00 0.00; In 1.89 0.78 -0.45; In -1.77 0.95 0.66; O -1.81 1.16 -1.54; O -0.36 2.08 1.85; O 2.41 -1.19 -1.09; Ga -1.63 -0.51 -2.42; O 1.20 1.69 -2.26; O -1.15 -2.17 1.88; Ga -0.50 2.32 -2.04; O 2.44 1.19 1.56; O 1.78 -2.19 1.73; Ga 1.05 1.23 2.90; Ga -2.48 -2.23 0.45; O -3.12 -0.59 1.14; Ga 0.19 -3.19 1.18; O 0.00 -1.12 -3.31; O -2.60 -1.83 -1.45", "imaginary_wavenumber_cm⁻¹": 61}, "end": {"it_is": "an oxide ion", "its_anions": [{"atom": "O", "its_metals_(and_how_many_O_each_has)": "Ga at 1.78 Å (4 O), Ga at 2.03 Å (6 O), In at 2.17 Å (6 O)", "Bader_charge_e": -1.31}]}, "end_over_the_start_eV": {"r²SCAN": 1.3, "HSE06": 1.36, "DD-PBE0": 1.38, "HISS": 1.48, "HSE06, relaxed": 1.37}, "barrier_eV": {"r²SCAN": 1.8, "HSE06": 1.9, "DD-PBE0": 1.93, "HISS": 2.03, "HSE06, relaxed": 1.91}, "barrier's_range_across_methods": {"eV": 0.23, "percent_of_their_mean": 12}, "zero-point_change_eV": -0.02, "rates": {"100 °C": {"prefactor_THz": 2.5, "log10_of_the_rate_per_second": {"r²SCAN": -11.9, "HSE06": -13.3, "DD-PBE0": -13.7, "HISS": -15.0, "HSE06, relaxed": -13.3}, "range_in_decades": 3.2}, "250 °C": {"prefactor_THz": 2.3, "log10_of_the_rate_per_second": {"r²SCAN": -4.9, "HSE06": -6.0, "DD-PBE0": -6.2, "HISS": -7.2, "HSE06, relaxed": -6.0}, "range_in_decades": 2.3}, "400 °C": {"prefactor_THz": 2.2, "log10_of_the_rate_per_second": {"r²SCAN": -1.1, "HSE06": -1.9, "DD-PBE0": -2.1, "HISS": -2.9, "HSE06, relaxed": -1.9}, "range_in_decades": 1.8}}}, {"hop": "the spare oxide ion moves on", "the_spare's_place_moves,_whichever_O_takes_it,_by_Å": 6.22, "saddles_on_the_way": 2, "film's_change": {"furthest_move": "O by 2.12 Å", "move_over_0.5_Å": "6 O, 2 Ga and 1 In", "bonds_broken": "2 In–O and 2 Ga–O", "bonds_made": "2 In–O and 3 Ga–O"}, "saddle": {"its_unstable_mode_moves_most": "O", "moving_O's_metals": "Ga at 1.85 Å (5 O), In at 2.00 Å (5 O), Ga at 2.30 Å (5 O)", "atoms_within_3.5_Å_of_the_moving_O_xyz": "O 0.00 0.00 0.00; Ga 0.68 -1.71 -0.11; In 0.88 1.52 0.96; Ga -1.88 -0.75 1.09; O -0.73 -2.15 1.16; O -2.54 0.34 -0.26; O 2.26 -1.28 -1.20; Ga -1.94 2.08 -0.63; O -1.02 2.59 0.92; O 2.76 0.55 0.97; O -1.61 0.21 2.72; O -0.06 -2.95 -1.31; Ga 1.94 -0.07 -2.64; O 1.89 -2.45 1.20; O 0.90 1.37 -3.01", "imaginary_wavenumber_cm⁻¹": 98}, "end": {"it_is": "an oxide ion", "its_anions": [{"atom": "O", "its_metals_(and_how_many_O_each_has)": "Ga at 1.86 Å (5 O), Ga at 1.92 Å (5 O), In at 2.14 Å (6 O)", "Bader_charge_e": -1.31}]}, "end_over_the_start_eV": {"r²SCAN": 1.5, "HSE06": 1.43, "DD-PBE0": 1.43, "HISS": 1.45, "HSE06, relaxed": 1.43}, "barrier_eV": {"r²SCAN": 1.9, "HSE06": 1.85, "DD-PBE0": 1.84, "HISS": 1.82, "HSE06, relaxed": 1.85}, "barrier's_range_across_methods": {"eV": 0.08, "percent_of_their_mean": 4}, "zero-point_change_eV": 0.0, "other_saddles_that_slow_it": [{"over_r²SCAN's_highest_eV": {"r²SCAN": -0.05, "HSE06": -0.03, "DD-PBE0": -0.02, "HISS": 0.03}, "imaginary_wavenumber_cm⁻¹": 60, "zero-point_change_eV": 0.0, "prefactor_THz": {"100 °C": 74.0, "250 °C": 85.0, "400 °C": 90.0}}], "rates": {"100 °C": {"prefactor_THz": 110.0, "log10_of_the_rate_per_second": {"r²SCAN": -11.8, "HSE06": -11.1, "DD-PBE0": -11.1, "HISS": -11.3, "HSE06, relaxed": -11.1}, "range_in_decades": 0.7}, "250 °C": {"prefactor_THz": 130.0, "log10_of_the_rate_per_second": {"r²SCAN": -4.4, "HSE06": -3.9, "DD-PBE0": -4.0, "HISS": -4.1, "HSE06, relaxed": -3.9}, "range_in_decades": 0.5}, "400 °C": {"prefactor_THz": 140.0, "log10_of_the_rate_per_second": {"r²SCAN": -0.3, "HSE06": 0.0, "DD-PBE0": 0.0, "HISS": -0.1, "HSE06, relaxed": 0.0}, "range_in_decades": 0.4}}, "notes": ["Its rates count the other saddle given too, while the barrier and the prefactor beside them are those of r²SCAN's highest alone. A height over it is from single points at both saddles, as the search left them, with spin tested only at a narrow gap. Relaxed HSE06 takes HSE06's."]}], "barriers_of_the_other_hops_that_were_found,_in_r²SCAN_at_the_lower_cutoff_eV": [2.13], "notes": ["In r²SCAN, HSE06 and relaxed HSE06, another charge's lowest form lies under the top of every hop that was found, so it may sooner change its charge. Doing so in place may take more."]}, {"charge": "0", "start": {"it_is": "a peroxide ion", "bonds": ["O–O at 1.456 Å"], "its_anions": [{"atom": "O", "its_metals_(and_how_many_O_each_has)": "Ga at 1.95 Å (5 O), In at 2.25 Å (6 O)", "Bader_charge_e": -0.69}, {"atom": "O", "its_metals_(and_how_many_O_each_has)": "Ga at 1.97 Å (5 O), In at 2.30 Å (7 O)", "Bader_charge_e": -0.74}]}, "other_charges'_lowest_forms,_with_electrons_at_the_conduction_edge": {"−1": {"away_Å": 5.3, "over_this_start,_with_that_move_but_no_barrier_eV": {"r²SCAN": -0.69, "HSE06": -0.66, "DD-PBE0": -1.1, "HISS": -1.09, "HSE06, relaxed": -0.72}}, "−2": {"away_Å": 4.9, "over_this_start,_with_that_move_but_no_barrier_eV": {"r²SCAN": -2.06, "HSE06": -2.36, "DD-PBE0": -3.24, "HISS": -3.23, "HSE06, relaxed": -2.42}}}, "search": "36 relaxations at neighbouring places, 41 NEBs and 54 saddles, some of which may be the same", "hops": [{"hop": "the O–O bond passes to another pair of O", "saddles_on_the_way": 1, "film's_change": {"furthest_move": "O by 1.53 Å", "move_over_0.5_Å": "4 O and 1 Ga", "bonds_broken": "1 In–O and 3 Ga–O", "bonds_made": "4 Ga–O"}, "saddle": {"its_unstable_mode_moves_most": "O", "bonds": ["O–O at 1.915 Å", "O–O at 1.939 Å"], "its_anions": [{"atom": "O", "its_metals_(and_how_many_O_each_has)": "Ga at 1.88 Å (5 O), Ga at 1.97 Å (5 O), In at 2.30 Å (7 O)", "Bader_charge_e": -1.01}, {"atom": "O", "its_metals_(and_how_many_O_each_has)": "Ga at 1.92 Å (5 O), Ga at 1.92 Å (5 O), In at 2.32 Å (6 O)", "Bader_charge_e": -1.07}, {"atom": "O", "its_metals_(and_how_many_O_each_has)": "Ga at 2.11 Å (5 O), Ga at 2.18 Å (5 O), In at 2.27 Å (7 O)", "Bader_charge_e": -0.74}], "moving_O's_metals": "Ga at 2.11 Å (5 O), Ga at 2.18 Å (5 O), In at 2.27 Å (7 O)", "atoms_within_3.5_Å_of_the_moving_O_xyz": "O 0.00 0.00 0.00; O 1.66 0.17 -0.93; O -1.76 -0.57 0.59; Ga 1.12 -1.62 -0.76; Ga -1.59 -0.68 -1.33; In 0.18 1.91 -1.22; Ga 0.17 1.18 2.23; O -0.36 2.39 0.90; O 0.82 -2.24 1.01; O -1.02 0.66 -2.41; Ga -0.92 -1.84 1.75; O -0.43 -2.08 -1.72; O 1.98 0.79 2.15; Ga 2.87 0.92 0.43; O -0.62 -0.31 3.01; O 1.96 2.59 -0.16", "imaginary_wavenumber_cm⁻¹": 258}, "end": {"it_is": "a peroxide ion", "bonds": ["O–O at 1.549 Å"], "its_anions": [{"atom": "O", "its_metals_(and_how_many_O_each_has)": "Ga at 1.96 Å (5 O), Ga at 2.02 Å (5 O), In at 2.58 Å (7 O)", "Bader_charge_e": -0.74}, {"atom": "O", "its_metals_(and_how_many_O_each_has)": "Ga at 2.03 Å (5 O), In at 2.16 Å (7 O)", "Bader_charge_e": -0.74}]}, "end_over_the_start_eV": {"r²SCAN": 1.07, "HSE06": 1.12, "DD-PBE0": 1.13, "HISS": 1.21, "HSE06, relaxed": 1.1}, "barrier_eV": {"r²SCAN": 1.46, "HSE06": 1.84, "DD-PBE0": 1.93, "HISS": 2.21, "HSE06, relaxed": 1.84}, "barrier's_range_across_methods": {"eV": 0.76, "percent_of_their_mean": 41}, "zero-point_change_eV": -0.04, "rates": {"100 °C": {"prefactor_THz": 43.0, "log10_of_the_rate_per_second": {"r²SCAN": -6.0, "HSE06": -11.3, "DD-PBE0": -12.4, "HISS": -16.3, "HSE06, relaxed": -11.2}, "range_in_decades": 10.2}, "250 °C": {"prefactor_THz": 36.0, "log10_of_the_rate_per_second": {"r²SCAN": -0.5, "HSE06": -4.2, "DD-PBE0": -5.0, "HISS": -7.8, "HSE06, relaxed": -4.1}, "range_in_decades": 7.3}, "400 °C": {"prefactor_THz": 34.0, "log10_of_the_rate_per_second": {"r²SCAN": 2.6, "HSE06": -0.3, "DD-PBE0": -0.9, "HISS": -3.0, "HSE06, relaxed": -0.2}, "range_in_decades": 5.7}}}], "barriers_of_the_other_hops_that_were_found,_in_r²SCAN_at_the_lower_cutoff_eV": [1.54, 1.71, 1.77, 1.92, 2.35], "notes": ["While its hops were searched, it settled 0.12 eV under the first search's lowest form, in r²SCAN, and they start from there.", "In r²SCAN, HSE06, DD-PBE0, HISS and relaxed HSE06, another charge's lowest form lies under the top of every hop that was found, so it may sooner change its charge in a film that has free electrons. Doing so in place may take more."]}], "note_on_the_runs": "A run of rough relaxations has up to four, with the time of all and the steps of the longest.", "run_times": ["rough r²SCAN relaxations of a search, in our DFT code, 21 runs (181 atoms): 269 to 3,443 s each on 4 vCPUs (AMD EPYC, Intel Xeon).", "rough r²SCAN bands, with their saddles and descents, in our DFT code, 60 runs (181 atoms): 313 to 10,198 s each on 4 vCPUs (AMD EPYC, Intel Xeon).", "r²SCAN saddle search and single point, in our DFT code, 3 runs (181 atoms): 344 to 775 s each on 8 vCPUs (Intel Xeon).", "single points in HSE06, DD-PBE0, HISS, with the search for lower states, in our DFT code, 6 runs (181 atoms): 39 to 61 s each on one H100.", "HSE06 saddle search and single point, in our DFT code, 3 runs (181 atoms): 34 to 40 s each on one H100.", "r²SCAN relaxation and single point, in our DFT code, 3 runs (181 atoms): 193 to 638 s each on 8 vCPUs (AMD EPYC, Intel Xeon).", "HSE06 relaxation and single point, in our DFT code, 3 runs (181 atoms): 24 to 27 s each on one H100.", "the whole cell's rough r²SCAN force constants, by finite differences, in our DFT code, 6 runs (181 atoms): 203 to 243 s each on one H100.", "single points in r²SCAN, HSE06, DD-PBE0, HISS, with the search for lower states, in our DFT code, 2 runs (181 atoms): 41 to 47 s each on one H100."]}